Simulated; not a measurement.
{"film": "amorphous In–Zn oxide (In:Zn = 5:1)", "defect": "one H in an oxygen vacancy", "series": "Single H atoms in oxygen vacancies in amorphous In–Zn oxide (In:Zn = 5:1), from site to site", "method": "Plane-wave PAW DFT in our DFT code, at the one k-point (¼, ¼, ¼) and at the film's own fixed lattice. r²SCAN found the structures, with the middle of a smooth cutoff at 330 eV in the searches and then at 540 eV. HSE06, DD-PBE0 and HISS are single points at those structures, at 510 eV. DD-PBE0 has 1/ε∞ = 0.244 of exact exchange, by the film's calculated ε∞, and HISS is a double range-separated hybrid. An even number of electrons was relaxed without spin, and then tested for a lower magnetic state in r²SCAN, but in the hybrids only at saddles with a narrow gap. \"HSE06, relaxed\" is no single point, but has each structure converged again in HSE06. At each charge DFT relaxed starting structures about the site, and for a full shell that stayed there a learned potential proposed more. The lowest form at the site was taken, which needn't be the lowest in the cell. Where hops were searched, it then settled, step by step, into any lower minimum that it reaches with its electrons kept, either over less than 0.2 eV or, if that minimum is no hop away, by a way no higher than its lowest hop. Values are for the settled form unless they say otherwise. Only forms with the H on metal were searched, and a hydroxyl beside trapped electrons may lie lower. Further electrons count as the defect's if a metal within 4.2 Å of the H has a good share of them, so their trap may be a new bond beside it. Some starts at −1 moved metals or an O by 1 to 3 Å to make room for one, and how fast such a form arises is unknown. The learned potential followed up only the first round of those starts, and only where that gave a new or lower form. A hop moves an O or H by over 1.5 Å to another site, or changes what an H is bonded to. It keeps any trapped electrons at every minimum and saddle on its way, and in r²SCAN has a barrier back of at least 0.15 eV. Its barrier is r²SCAN's highest saddle over the start, with no zero-point energy or correction for images. Where it has several, those within 0.1 eV of that one were tested too, and some lower ones, as where its prefactor is large. Its rate adds the waiting time over any of them that lengthens the wait by a quarter or more in some method. An untested one may still be the slowest. A rate is along that one way, and counts no time in any minimum but the start. A hop's end may fall further. A single hop may be undone, so these aren't the activation energies of diffusion. Climbing-image nudged elastic bands (NEBs) ran towards the likeliest neighbouring minima. A saddle was sought at each hump, and any that converged was relaxed down both sides, until saddles, or NEBs with no hump, joined the two ends, or a few rounds had run. The lowest hops found are given, with each sort of end in turn. Rates are from harmonic transition-state theory with quantum modes and no thermal expansion, times Skodje and Truhlar's tunnelling factor for a parabolic barrier. A prefactor is one saddle's rate divided by exp(−barrier/kT), so it includes the zero-point energy, which the barrier leaves out. Every method's rate has r²SCAN's prefactor, in which any other mode within 15 cm⁻¹ of zero counts as 15. The modes are the whole cell's, at the lower cutoff. Structures and charges are r²SCAN's. In, Ga and Zn count as bonded to O within 2.65, 2.35 and 2.5 Å, and to H within 2.45, 2.2 and 2.25. A bond to O is broken or made if it passes that by 0.15 Å on both sides. Coordinates are in Å from the O, the vacant site, the H or the middle of two H.", "film's_making": "The film is modelled by 7 cubic, periodic and stoichiometric cells of 174 atoms, with no surface and no hydrogen of their own. A learned potential cooled each from a melt, at 30 K/ps from 1,900 to 700 K, at no pressure. Most compositions were cooled more slowly, but those like this one then tend to crystallise. 1 more of this film's cells was dropped for beginning to crystallise. r²SCAN relaxed the cells to zero pressure, though a cube keeps a shear stress of about 1 GPa, and aged them: it put a vacancy (neutral, and +2) or a proton at each O, or a hydride beside each metal atom, relaxed, undid that and relaxed again, and kept any form that was over 0.04 eV lower with no O–O or metal–metal bond. A wider search can still find lower ones. A sputtered or ALD film isn't made so, and its structure may differ.", "known_errors": "At 34 sites r²SCAN's search was repeated with twice the effort and another seed. Of their 50 lowest barriers, 37 stayed within 0.05 eV. The rest moved by a median of 24%, and three several-fold, mostly as the defect began in another form. At the full cutoff and with opposite finite differences, 12 hops' r²SCAN prefactors moved by 0.08 of a decade (root mean square; 20%), but the harmonic approximation itself wasn't tested. Converged again in cells eight times as large, in r²SCAN at the lower cutoff, 61 barriers moved by 0.10 eV (root mean square; 12% of their mean), and most where the defect rearranges the film widely. Nine more had saddles whose filled level lay over r²SCAN's conduction edge or within 0.3 eV of it, and at least four of those ionised. Even with their electrons kept at the defect, the nine fell by 25% on average (17% in HSE06 at those structures), and two by over 75%. At the same structures, 31 r²SCAN barriers differed in VASP by 0.05 eV (root mean square; 6%). Against the RPA at the same structures, 36 barriers of defects with H were on average 12% lower in r²SCAN, and 7 to 8% in HSE06 and DD-PBE0, while HISS's scattered by 12%. For 24 of bare vacancies, the root mean square difference was 5% in HSE06 and DD-PBE0, 10% in r²SCAN and 14% in HISS.", "lab_check": "We found no measured barrier or rate that is known to be this defect's, so these values are unchecked. Models of films' anneals and transistors' drift that were built on like calculations have missed their tests against measurements.", "cell": {"atoms": "In60 Zn12 O102", "side_Å": 13.24, "film's_density_g/cm³": 6.63}, "site": "cell 5, site 113 (In3), an O that was chosen at random, apart from its cell's others, but its defect then led to a lower form of the cell, in which it needn't be a typical one", "charges": [{"charge": "+1", "start": {"vacant_O_site_in_the_perfect_film": {"its_metals_(and_how_many_O_each_has)": "In at 2.04 Å (5 O), In at 2.06 Å (6 O), In at 2.10 Å (5 O)", "Bader_charge_e": -1.26, "electron's_potential_energy_over_the_mean_at_O_eV": 0.33}, "hydrogen_is": "H on metal", "hydrogen": [{"nearest_O_Å": 2.53, "its_metals": "In at 1.86 Å (4 O), In at 2.06 Å (5 O), In at 2.33 Å (5 O)", "Bader_charge_e": -0.46}]}, "search": "36 relaxations at neighbouring places, 25 NEBs and 29 saddles", "ionising": "It can give electrons to the conduction band, as it becomes a hydroxyl. In r²SCAN the lowest such way found has its top 1.42 eV over the start. That is only an upper bound, and has no rate, since the band lies well over its true edge at this k-point.", "hops": [{"hop": "H moves among the metals", "saddles_on_the_way": 2, "at_the_highest": "a rearrangement on the way", "H_moves_Å": [2.65], "film's_change": {"furthest_move": "O by 1.80 Å", "move_over_0.5_Å": "1 O", "bonds_broken": "1 In–O", "bonds_made": "2 In–O"}, "saddle": {"its_unstable_mode_moves_most": "O", "hydrogen": [{"nearest_O_Å": 2.41, "its_metals": "In at 1.89 Å (5 O), In at 2.03 Å (5 O), In at 2.41 Å (4 O)", "Bader_charge_e": -0.45}], "moving_O's_metals": "Zn at 1.93 Å (4 O), In at 2.11 Å (5 O), In at 2.55 Å (5 O)", "atoms_within_3.5_Å_of_the_moving_O_xyz": "O 0.00 0.00 0.00; Zn -1.68 0.39 0.88; In 0.44 0.41 -2.03; In 0.61 2.35 0.78; H 0.77 2.18 -1.09; In 0.34 -2.69 0.42; Zn 0.79 -0.56 2.66; Zn 2.68 -0.96 -0.08; O 1.81 -1.67 1.49; O -1.11 -0.09 2.83; O 2.60 0.14 -1.75; O 1.22 1.34 2.63; O -2.64 1.83 -0.33; O -1.62 1.09 -2.59; O -3.02 -1.06 1.00; O -1.14 -3.13 -0.95; O 1.88 -2.71 -1.14", "imaginary_wavenumber_cm⁻¹": 127}, "end": {"hydrogen_is": "H on metal", "hydrogen": [{"nearest_O_Å": 2.677, "its_metals": "Zn at 1.77 Å (4 O), In at 2.07 Å (4 O)", "Bader_charge_e": -0.46}]}, "end_over_the_start_eV": {"r²SCAN": -0.14, "HSE06": -0.11, "DD-PBE0": -0.11, "HISS": -0.05, "HSE06, relaxed": -0.12}, "barrier_eV": {"r²SCAN": 0.28, "HSE06": 0.3, "DD-PBE0": 0.3, "HISS": 0.39, "HSE06, relaxed": 0.3}, "barrier's_range_across_methods": {"eV": 0.11, "percent_of_their_mean": 36}, "zero-point_change_eV": -0.03, "other_saddles_that_slow_it": [{"over_r²SCAN's_highest_eV": {"r²SCAN": -0.06, "HSE06": -0.11, "DD-PBE0": -0.1, "HISS": -0.14}, "imaginary_wavenumber_cm⁻¹": 97, "zero-point_change_eV": -0.04, "prefactor_THz": {"100 °C": 22.0, "250 °C": 18.0, "400 °C": 16.0}}], "rates": {"100 °C": {"prefactor_THz": 42.0, "log10_of_the_rate_per_second": {"r²SCAN": 9.7, "HSE06": 9.5, "DD-PBE0": 9.5, "HISS": 8.3, "HSE06, relaxed": 9.5}, "range_in_decades": 1.4, "H's_rate_over_D's": 1.1}, "250 °C": {"prefactor_THz": 39.0, "log10_of_the_rate_per_second": {"r²SCAN": 10.7, "HSE06": 10.6, "DD-PBE0": 10.6, "HISS": 9.7, "HSE06, relaxed": 10.6}, "range_in_decades": 0.9, "H's_rate_over_D's": 1.1}, "400 °C": {"prefactor_THz": 38.0, "log10_of_the_rate_per_second": {"r²SCAN": 11.2, "HSE06": 11.2, "DD-PBE0": 11.2, "HISS": 10.5, "HSE06, relaxed": 11.2}, "range_in_decades": 0.7, "H's_rate_over_D's": 1.1}}, "notes": ["Its rates, and H's over D's (in r²SCAN), count the other saddle given too, while the barrier and the prefactor beside them are those of r²SCAN's highest alone. A height over it is from single points at both saddles, as the search left them, with spin tested only at a narrow gap. Relaxed HSE06 takes HSE06's."]}, {"hop": "from H on metal to a hydroxyl", "saddles_on_the_way": 1, "H_moves_Å": [2.46], "film's_change": {"furthest_move": "In by 0.28 Å"}, "saddle": {"its_unstable_mode_moves_most": "H", "hydrogen": [{"nearest_O_Å": 1.503, "its_metals": "In at 1.88 Å (4 O), Zn at 2.22 Å (4 O), In at 2.23 Å (5 O)", "Bader_charge_e": -0.1}], "atoms_within_3.5_Å_of_the_moving_H_xyz": "H 0.00 0.00 0.00; O -0.49 -1.39 -0.27; In 0.29 1.64 0.88; Zn -1.99 -0.62 0.77; In 0.11 -0.62 -2.14; O 2.23 -0.72 -1.73; O 0.95 0.47 2.74; O -2.85 0.92 -0.25; Zn 2.41 -1.87 -0.10; Zn 0.52 -1.42 2.68; In -1.69 2.11 -1.60; O -1.40 -0.91 2.68; O -1.88 0.17 -2.58; O 1.50 -2.53 1.47; O -1.47 2.15 2.09; O -0.51 3.31 -0.36; O 3.35 -0.26 0.94", "imaginary_wavenumber_cm⁻¹": 954}, "end": {"hydrogen_is": "a hydroxyl", "hydrogen": [{"nearest_O_Å": 0.971, "next_O_Å": 2.11, "between_those_O_Å": 2.78, "nearest_O's_metals": "Zn at 2.05 Å (4 O), In at 2.24 Å (5 O), In at 2.42 Å (6 O)", "Bader_charge_e": 0.54}], "trapped_electrons": {"of_the_highest_filled_level": "In with 4 O has 20% (and gains 0.64 e), In with 5 O has 8% (and gains 0.27 e), In with 4 O has 6% (and gains 0.20 e)", "closest_of_those_metals": "In–In at 3.03 Å, against 3.10 in the perfect film"}}, "end_over_the_start_eV": {"r²SCAN": -0.53, "HSE06": -0.61, "DD-PBE0": -0.6, "HISS": -0.45, "HSE06, relaxed": -0.61}, "barrier_eV": {"r²SCAN": 0.73, "HSE06": 0.77, "DD-PBE0": 0.78, "HISS": 0.97, "HSE06, relaxed": 0.77}, "barrier's_range_across_methods": {"eV": 0.24, "percent_of_their_mean": 30}, "zero-point_change_eV": -0.07, "rates": {"100 °C": {"prefactor_THz": 150.0, "log10_of_the_rate_per_second": {"r²SCAN": 4.3, "HSE06": 3.7, "DD-PBE0": 3.7, "HISS": 1.0, "HSE06, relaxed": 3.7}, "range_in_decades": 3.3, "H's_rate_over_D's": 2.5}, "250 °C": {"prefactor_THz": 73.0, "log10_of_the_rate_per_second": {"r²SCAN": 6.8, "HSE06": 6.4, "DD-PBE0": 6.4, "HISS": 4.5, "HSE06, relaxed": 6.4}, "range_in_decades": 2.3, "H's_rate_over_D's": 1.8}, "400 °C": {"prefactor_THz": 55.0, "log10_of_the_rate_per_second": {"r²SCAN": 8.3, "HSE06": 8.0, "DD-PBE0": 7.9, "HISS": 6.5, "HSE06, relaxed": 8.0}, "range_in_decades": 1.8, "H's_rate_over_D's": 1.6}}}, {"hop": "H moves among the metals", "saddles_on_the_way": 1, "H_moves_Å": [2.76], "film's_change": {"furthest_move": "O by 1.03 Å", "move_over_0.5_Å": "2 O and 1 In", "bonds_broken": "1 In–O", "bonds_made": "2 In–O"}, "saddle": {"its_unstable_mode_moves_most": "H", "hydrogen": [{"nearest_O_Å": 2.563, "its_metals": "Zn at 1.76 Å (4 O)", "Bader_charge_e": -0.46}], "atoms_within_3.5_Å_of_the_moving_H_xyz": "H 0.00 0.00 0.00; Zn 1.55 -0.84 -0.06; O 0.35 -2.34 -0.98; In -1.73 0.49 1.90; O 0.15 1.31 2.38; O 1.52 -1.67 1.78; In -1.78 -2.11 -1.24; O -2.27 2.00 0.51; O -1.54 1.54 -2.18; O 0.82 2.98 0.11; O 3.14 0.47 0.38; In 2.04 2.01 1.50; In -0.15 0.49 -3.33; Zn 0.57 -3.26 0.74; In -0.99 3.11 -0.95", "imaginary_wavenumber_cm⁻¹": 201}, "end": {"hydrogen_is": "H on metal", "hydrogen": [{"nearest_O_Å": 2.698, "its_metals": "Zn at 1.83 Å (4 O), In at 1.99 Å (4 O)", "Bader_charge_e": -0.46}]}, "end_over_the_start_eV": {"r²SCAN": 0.86, "HSE06": 1.03, "DD-PBE0": 1.02, "HISS": 1.22, "HSE06, relaxed": 1.02}, "barrier_eV": {"r²SCAN": 1.21, "HSE06": 1.35, "DD-PBE0": 1.34, "HISS": 1.54, "HSE06, relaxed": 1.35}, "barrier's_range_across_methods": {"eV": 0.33, "percent_of_their_mean": 24}, "zero-point_change_eV": -0.08, "rates": {"100 °C": {"prefactor_THz": 170.0, "log10_of_the_rate_per_second": {"r²SCAN": -2.1, "HSE06": -4.0, "DD-PBE0": -3.9, "HISS": -6.5, "HSE06, relaxed": -3.9}, "range_in_decades": 4.5, "H's_rate_over_D's": 1.6}, "250 °C": {"prefactor_THz": 110.0, "log10_of_the_rate_per_second": {"r²SCAN": 2.4, "HSE06": 1.1, "DD-PBE0": 1.1, "HISS": -0.7, "HSE06, relaxed": 1.1}, "range_in_decades": 3.2, "H's_rate_over_D's": 1.4}, "400 °C": {"prefactor_THz": 95.0, "log10_of_the_rate_per_second": {"r²SCAN": 4.9, "HSE06": 3.9, "DD-PBE0": 3.9, "HISS": 2.5, "HSE06, relaxed": 3.9}, "range_in_decades": 2.5, "H's_rate_over_D's": 1.3}}}]}], "note_on_the_runs": "A run of rough relaxations has up to four, with the time of all and the steps of the longest.", "run_times": ["rough r²SCAN relaxations of a search, in our DFT code, 9 runs (174 atoms): 273 to 595 s each on 8 vCPUs (AMD EPYC).", "rough r²SCAN bands, with their saddles and descents, in our DFT code, 25 runs (174 atoms): 119 to 2,619 s each on 8 vCPUs (AMD EPYC, Intel Xeon).", "r²SCAN saddle search and single point, in our DFT code, 4 runs (174 atoms): 206 to 366 s each on 8 vCPUs (AMD EPYC, Intel Xeon).", "single points in HSE06, DD-PBE0, HISS, with the search for lower states, in our DFT code (174 atoms): 44 s on one H100.", "HSE06 saddle search and single point, in our DFT code (174 atoms): 32 s on one H100.", "r²SCAN relaxation and single point, in our DFT code, 3 runs (174 atoms): 201 to 268 s each on 8 vCPUs (AMD EPYC).", "single points in HSE06, DD-PBE0, HISS, with the search for lower states, in our DFT code, 5 runs (174 atoms): 39 to 98 s each on one H200.", "HSE06 relaxation and single point, in our DFT code, 3 runs (174 atoms): 21 to 22 s each on one H200.", "the whole cell's rough r²SCAN force constants, by finite differences, in our DFT code, 3 runs (174 atoms): 171 to 187 s each on one H200.", "the whole cell's rough r²SCAN force constants, by finite differences, in our DFT code, 2 runs (174 atoms): 215 to 232 s each on one H100.", "HSE06 saddle search and single point, in our DFT code, 2 runs (174 atoms): 27 s each on one H200.", "single points in r²SCAN, HSE06, DD-PBE0, HISS, with the search for lower states, in our DFT code, 2 runs (174 atoms): 43 to 44 s each on one H100."]}